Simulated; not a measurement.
{"material": "P4/nmm CaHBr(001) on Pnma GdGaO₃(001)", "family": "junctions of semiconductors and insulators", "design": {"substrate": "GdGaO3", "film": "CaHBr", "fit": 1}, "method": "One abrupt interface between two stoichiometric slabs in vacuum, at 0 K, with the film strained to the substrate. Indices are on the axes of each space group's standard setting. Each crystal was relaxed beforehand in r²SCAN+rVV10 in VASP. The learned potential PET-MAD ranked its faces and endings, and with D3 chose the arrangement, and but for magnetic metals and some other magnets set the film's thinning and inner displacements and each slab's far face, which DFT holds as they are. r²SCAN+rVV10 in our DFT code (PAW, 480 eV, dipole correction) relaxed up to 6 Å on each side of the interface, and the same atoms of each slab alone, for up to three pairs of endings. The values are those of the pair with the highest work of separation less the cost of its two cuts, which is the potential's less what the bare slabs gain in DFT. Band edges are those of the unstrained bulk crystals in HSE06, plus any spin–orbit shift from r²SCAN in VASP, lined up by the atoms' potentials in each slab's middle, and followed to the interface along any field there.", "check_against_measurements": {"summary": "The valence offsets were compared with published measurements on 103 pairs, whatever face was measured, and the conduction offsets on 40, many of them derived from measured gaps. They were 0.91 and 0.93 eV off (root mean square). Half of the valence offsets were within 0.38 eV, but 19 missed by over 1 eV, and the worst by 3.9 eV. Sorted afterwards, those with a face that is said to be made neutral by a partly filled plane, or with a warning of a field, did no better than predicting no change, and those with a gap of over 6 eV were about 1.2 eV off. The work and the dipole are unchecked. About a fifth of the library was added after this comparison: most of its magnets, ordered alloys and semimetals, every crystal of over 24 atoms, and those with Pr, Nd or a noble gas.", "properties": {"valence offset": {"bar": "missed, with a mean error in a change of 0.92 eV, against a bar of 0.35 and 1.76 for predicting no change", "least_change_taken_as_resolved": "0.95 eV"}, "conduction offset": {"bar": "missed, with a mean error in a change of 0.70 eV, against a bar of 0.35 and 1.42 for predicting no change", "least_change_taken_as_resolved": "0.95 eV"}}}, "known_limit": "Where our DFT code holds a lanthanide's 4f shell in the core, it uses pslibrary's PAW files with an added f projector. That projector was set by agreement with VASP, so a repeat in VASP isn't wholly independent.", "warnings": ["The 4f electrons of Gd are held in the core, as for a trivalent atom, by pslibrary's PAW files with an added f projector that was set by agreement with VASP.", "Nothing tests how far the two crystals would react in time, or whether this interface could be grown. Other faces, endings or oxygen contents can give very different values."], "substrate": {"formula": "GdGaO3", "space_group": "Pnma", "lattice_lengths_A": [5.528, 7.578, 5.285], "face": "(001)", "cells_in_the_ending": 1, "outer_planes_before_relaxing": "O₂, O at 0.5 Å, Gd₂Ga₂ at 1.0 Å, O at 1.6 Å", "on_the_relaxed_bare_face": "each element's outermost atom lies at a depth of 0.0 Å for O, 0.8 Å for Gd and 0.9 Å for Ga", "hse06_gap_eV": 5.82, "r2scan_rvv10_gap_without_spin_orbit_coupling_eV": 4.77, "spin_orbit_coupling_included": true, "bare_ionisation_energy_eV": 7.56, "bare_electron_affinity_eV": 1.74}, "film": {"formula": "CaHBr", "space_group": "P4/nmm", "lattice_lengths_A": [3.84, 3.84, 7.88], "face": "(001)", "cells_in_the_ending": 1, "outer_planes_before_relaxing": "Br, Ca at 1.3 Å, H₂ at 2.6 Å", "on_the_relaxed_bare_face": "each element's outermost atom lies at a depth of 0.0 Å for Br, 1.4 Å for Ca and 2.7 Å for H", "note": "The lattice lengths are the unstrained crystal's, and the bare levels the strained film's.", "hse06_gap_eV": 5.15, "r2scan_rvv10_gap_without_spin_orbit_coupling_eV": 4.43, "spin_orbit_coupling_included": true, "bare_ionisation_energy_eV": 7.38, "bare_electron_affinity_eV": 2.23}, "fit": "6 cells of CaHBr(001) on 2 of GdGaO₃(001), with [100] along [010], in 83.8 Å² and 248 atoms; the film is strained by −1.3% and −4.0% in the plane and +3.8% along its normal", "values": {"valence_offset_eV": -0.4, "conduction_offset_eV": -1.07, "work_of_separation_J_per_m2": 0.38, "shortest_distance_across_A": 3.08, "interface_dipole_eV": -0.58, "alignment": "staggered (type II), with the lower conduction edge in CaHBr and the higher valence edge in GdGaO₃"}, "standard_errors": {}, "definitions": {"valence_offset_eV": "The film's valence edge less the substrate's.", "conduction_offset_eV": "The film's conduction edge less the substrate's.", "work_of_separation_J_per_m2": "The energy to part the interface into two relaxed slabs, with the film still strained.", "shortest_distance_across_A": "The shortest distance between an atom of the substrate and one of the film.", "interface_dipole_eV": "How far joining raises the film's levels against the substrate's, from where a common vacuum level puts them."}, "search": ["the learned potential PET-MAD, with D3's dispersion, relaxed 32 placings, and has a work of separation of 0.43 J/m² for this one", "GdGaO₃ ends, before relaxing and in one cell of its face, in O₂, O at 0.5 Å, Gd₂Ga₂ at 1.0 Å, O at 1.6 Å", "CaHBr ends, before relaxing and in one cell of its face, in Br, Ca at 1.3 Å, H₂ at 2.6 Å", "the potential has no spin, and was given Y in place of Gd"], "other_endings": [], "bonding": "shortest distance across 3.08 Å (Br–O, the film's atom first); contacts within 1.17 times their covalent radii and 0.7 Å of both atoms' shortest: Br–Gd 6.0 per nm² at 3.24–3.65 Å", "structure": {"cell_A": [[0.0, 7.578, 0.0], [-11.057, 0.0, 0.0], [0.0, 0.0, 56.0]], "symbols": "O O O Gd Ga Ga Gd O O O O O O Gd Ga Ga Gd O O O O O O Gd Ga Ga Gd O O O O O O Gd Ga Ga Gd O O O O O O Gd Ga Ga Gd O O O O O O Gd Ga Ga Gd O O O O O O Gd Ga Ga Gd O O O O O O Gd Ga Ga Gd O O O O O O Gd Ga Ga Gd O O O O O O Gd Ga Ga Gd O O O O O O Gd Ga Ga Gd O O O O O O Gd Ga Ga Gd O O O O O O Gd Ga Ga Gd O O O O O O Gd Ga Ga Gd O O O Br Ca H H Ca Br Br Ca H H Ca Br Br Ca H H Ca Br Br Ca H H Ca Br Br Ca H H Ca Br Br Ca H H Ca Br Br Ca H H Ca Br Br Ca H H Ca Br Br Ca H H Ca Br Br Ca H H Ca Br Br Ca H H Ca Br Br Ca H H Ca Br Br Ca H H Ca Br Br Ca H H Ca Br Br Ca H H Ca Br Br Ca H H Ca Br Br Ca H H Ca Br Br Ca H H Ca Br", "substrate_atoms": 140, "positions_from_the_learned_potential_A": [[-3.7, 3.61, 7.21], [-3.7, 0.18, 7.22], [-5.41, 5.68, 7.63], [-2.6, 1.9, 7.99], [-5.36, 7.55, 8.12], [-5.36, 3.82, 8.12], [-3.1, 5.69, 8.02], [-0.31, 1.9, 8.3], [-1.63, 4.18, 9.07], [-1.62, 7.19, 9.07], [-4.45, 4.14, 9.78], [-4.45, 7.22, 9.78], [-2.99, 1.89, 10.13], [-0.37, 5.68, 10.56], [-2.75, 7.57, 10.68], [-2.75, 3.8, 10.68], [-5.18, 1.89, 10.79], [-2.55, 5.68, 11.24], [-1.12, 3.35, 11.73], [-1.12, 0.44, 11.73], [-3.87, 3.4, 12.27], [-3.87, 0.39, 12.27], [-5.36, 5.68, 12.79], [-2.42, 1.89, 13.23], [-5.53, 0.0, 13.32], [-5.53, 3.79, 13.32], [-3.11, 5.68, 13.4], [-0.17, 1.89, 13.84], [-1.66, 4.18, 14.36], [-1.66, 7.19, 14.36], [-4.42, 4.18, 14.91], [-4.42, 7.19, 14.91], [-2.93, 1.89, 15.43], [-0.35, 5.68, 15.87], [-2.76, 0.0, 15.96], [-2.76, 3.79, 15.96], [-5.18, 1.89, 16.05], [-2.6, 5.68, 16.49], [-1.11, 3.4, 17.01], [-1.11, 0.39, 17.01], [-3.87, 3.4, 17.55], [-3.87, 0.39, 17.55], [-5.36, 5.68, 18.07], [-2.42, 1.89, 18.51], [-5.53, 0.0, 18.6], [-5.53, 3.79, 18.6], [-3.11, 5.68, 18.69], [-0.17, 1.89, 19.13], [-1.69, 4.2, 19.58], [-1.69, 7.16, 19.58], [-4.42, 4.19, 20.2], [-4.42, 7.17, 20.2], [-2.92, 1.9, 20.69], [-0.37, 5.68, 21.08], [-2.75, 0.01, 21.23], [-2.75, 3.78, 21.23], [-5.12, 1.9, 21.33], [-2.58, 5.68, 21.75], [-0.99, 3.59, 22.02], [-0.99, 0.19, 22.02], [-3.85, 3.39, 22.85], [-3.85, 0.39, 22.85], [-5.22, 5.68, 23.42], [-2.65, 1.89, 24.19], [-5.65, 0.01, 23.7], [-5.65, 3.78, 23.7], [-2.97, 5.68, 23.89], [-0.36, 1.89, 24.04], [-1.87, 3.98, 24.73], [-1.87, 7.39, 24.73], [-9.22, 3.61, 7.21], [-9.23, 0.18, 7.22], [-10.94, 5.68, 7.63], [-8.13, 1.9, 7.99], [-10.89, 7.55, 8.12], [-10.89, 3.82, 8.12], [-8.63, 5.69, 8.02], [-5.84, 1.9, 8.3], [-7.15, 4.18, 9.07], [-7.15, 7.19, 9.07], [-9.98, 4.14, 9.78], [-9.98, 7.22, 9.78], [-8.52, 1.89, 10.13], [-5.9, 5.68, 10.56], [-8.28, 7.57, 10.68], [-8.28, 3.8, 10.68], [-10.71, 1.89, 10.79], [-8.08, 5.68, 11.24], [-6.65, 3.35, 11.73], [-6.65, 0.44, 11.73], [-9.4, 3.4, 12.27], [-9.4, 0.39, 12.27], [-10.89, 5.68, 12.79], [-7.94, 1.89, 13.23], [0.0, 0.0, 13.32], [0.0, 3.79, 13.32], [-8.64, 5.68, 13.4], [-5.69, 1.89, 13.84], [-7.19, 4.18, 14.36], [-7.19, 7.19, 14.36], [-9.95, 4.18, 14.91], [-9.95, 7.19, 14.91], [-8.46, 1.89, 15.43], [-5.88, 5.68, 15.87], [-8.29, 0.0, 15.96], [-8.29, 3.79, 15.96], [-10.71, 1.89, 16.05], [-8.13, 5.68, 16.49], [-6.63, 3.4, 17.01], [-6.63, 0.39, 17.01], [-9.4, 3.4, 17.55], [-9.4, 0.39, 17.55], [-10.89, 5.68, 18.07], [-7.94, 1.89, 18.51], [0.0, 0.0, 18.6], [0.0, 3.79, 18.6], [-8.64, 5.68, 18.69], [-5.69, 1.89, 19.13], [-7.2, 4.2, 19.62], [-7.2, 7.16, 19.61], [-9.92, 4.23, 20.18], [-9.92, 7.14, 20.18], [-8.54, 1.9, 20.7], [-5.89, 5.68, 21.07], [-8.32, 0.01, 21.23], [-8.32, 3.78, 21.24], [-10.71, 1.89, 21.4], [-8.06, 5.69, 21.8], [-6.61, 3.4, 22.1], [-6.61, 0.39, 22.09], [-9.4, 3.41, 22.93], [-9.4, 0.39, 22.92], [-10.76, 5.69, 23.65], [-7.88, 1.89, 23.86], [-0.23, 0.01, 23.75], [-0.23, 3.78, 23.74], [-8.46, 5.68, 23.94], [-5.58, 1.89, 24.19], [-7.22, 4.0, 24.69], [-7.23, 7.37, 24.68], [-9.89, 3.79, 48.79], [-8.05, 1.89, 47.39], [-9.89, 1.89, 46.06], [-8.05, 3.78, 46.07], [-9.89, 3.78, 44.75], [-8.04, 1.89, 43.39], [-9.89, 3.78, 40.61], [-8.05, 1.89, 39.24], [-9.89, 1.89, 37.9], [-8.04, 3.78, 37.92], [-9.89, 3.78, 36.58], [-8.04, 1.89, 35.21], [-9.89, 3.78, 32.43], [-8.02, 1.89, 31.09], [-9.88, 1.89, 29.82], [-8.0, 3.77, 29.76], [-9.91, 3.79, 28.57], [-8.14, 1.89, 27.06], [-6.2, 3.79, 48.79], [-4.36, 1.89, 47.39], [-6.2, 1.89, 46.06], [-4.36, 3.78, 46.07], [-6.21, 3.78, 44.75], [-4.36, 1.89, 43.39], [-6.2, 3.78, 40.61], [-4.36, 1.89, 39.24], [-6.2, 1.89, 37.9], [-4.36, 3.78, 37.92], [-6.2, 3.78, 36.58], [-4.36, 1.89, 35.21], [-6.2, 3.78, 32.43], [-4.37, 1.89, 31.03], [-6.19, 1.89, 29.65], [-4.38, 3.79, 29.68], [-6.22, 3.79, 28.31], [-4.26, 1.89, 27.0], [-2.52, 3.79, 48.79], [-0.67, 1.89, 47.39], [-2.52, 1.89, 46.06], [-0.68, 3.78, 46.07], [-2.52, 3.78, 44.75], [-0.67, 1.89, 43.39], [-2.52, 3.78, 40.61], [-0.67, 1.89, 39.24], [-2.52, 1.89, 37.9], [-0.67, 3.78, 37.92], [-2.52, 3.78, 36.58], [-0.67, 1.89, 35.21], [-2.52, 3.78, 32.43], [-0.69, 1.89, 31.1], [-2.53, 1.89, 29.74], [-0.7, 3.79, 29.82], [-2.48, 3.8, 28.41], [-0.63, 1.89, 27.2], [-9.89, 7.58, 48.79], [-8.05, 5.68, 47.39], [-9.89, 5.68, 46.06], [-8.05, 7.57, 46.07], [-9.89, 7.57, 44.75], [-8.04, 5.68, 43.39], [-9.89, 7.57, 40.61], [-8.05, 5.68, 39.24], [-9.89, 5.68, 37.9], [-8.04, 7.57, 37.92], [-9.89, 7.57, 36.58], [-8.04, 5.68, 35.21], [-9.89, 7.57, 32.43], [-8.02, 5.68, 31.07], [-9.89, 5.68, 29.84], [-8.0, 0.01, 29.76], [-9.91, 7.58, 28.57], [-8.17, 5.68, 27.19], [-6.2, 7.58, 48.79], [-4.36, 5.68, 47.39], [-6.2, 5.68, 46.06], [-4.36, 7.57, 46.07], [-6.21, 7.57, 44.75], [-4.36, 5.68, 43.39], [-6.2, 7.57, 40.61], [-4.36, 5.68, 39.24], [-6.2, 5.68, 37.9], [-4.36, 7.57, 37.92], [-6.2, 7.57, 36.58], [-4.36, 5.68, 35.21], [-6.2, 7.57, 32.43], [-4.37, 5.68, 31.04], [-6.19, 5.68, 29.66], [-4.38, 7.57, 29.68], [-6.22, 7.57, 28.31], [-4.35, 5.68, 26.91], [-2.52, 7.58, 48.79], [-0.67, 5.68, 47.39], [-2.52, 5.68, 46.06], [-0.68, 7.57, 46.07], [-2.52, 7.57, 44.75], [-0.67, 5.68, 43.39], [-2.52, 7.57, 40.61], [-0.67, 5.68, 39.24], [-2.52, 5.68, 37.9], [-0.67, 7.57, 37.92], [-2.52, 7.57, 36.58], [-0.67, 5.68, 35.21], [-2.52, 7.57, 32.43], [-0.69, 5.68, 31.11], [-2.54, 5.68, 29.73], [-0.7, 7.57, 29.82], [-2.48, 7.56, 28.42], [-0.6, 5.68, 27.19]], "relaxed_positions_A": [[-3.7, 3.61, 7.21], [-3.7, 0.18, 7.22], [-5.41, 5.68, 7.63], [-2.6, 1.9, 7.99], [-5.36, 7.55, 8.12], [-5.36, 3.82, 8.12], [-3.1, 5.69, 8.02], [-0.31, 1.9, 8.3], [-1.63, 4.18, 9.07], [-1.62, 7.19, 9.07], [-4.45, 4.14, 9.78], [-4.45, 7.22, 9.78], [-2.99, 1.89, 10.13], [-0.37, 5.68, 10.56], [-2.75, 7.57, 10.68], [-2.75, 3.8, 10.68], [-5.18, 1.89, 10.79], [-2.55, 5.68, 11.24], [-1.12, 3.35, 11.73], [-1.12, 0.44, 11.73], [-3.87, 3.4, 12.27], [-3.87, 0.39, 12.27], [-5.36, 5.68, 12.79], [-2.42, 1.89, 13.23], [-5.53, 0.0, 13.32], [-5.53, 3.79, 13.32], [-3.11, 5.68, 13.4], [-0.17, 1.89, 13.84], [-1.66, 4.18, 14.36], [-1.66, 7.19, 14.36], [-4.42, 4.18, 14.91], [-4.42, 7.19, 14.91], [-2.93, 1.89, 15.43], [-0.35, 5.68, 15.87], [-2.76, 0.0, 15.96], [-2.76, 3.79, 15.96], [-5.18, 1.89, 16.05], [-2.6, 5.68, 16.49], [-1.11, 3.4, 17.01], [-1.11, 0.39, 17.01], [-3.87, 3.4, 17.55], [-3.87, 0.39, 17.55], [-5.36, 5.68, 18.07], [-2.42, 1.89, 18.51], [-5.53, 0.0, 18.6], [-5.53, 3.79, 18.6], [-3.11, 5.68, 18.69], [-0.17, 1.89, 19.13], [-1.67, 4.19, 19.61], [-1.67, 7.18, 19.61], [-4.41, 4.16, 20.2], [-4.41, 7.2, 20.2], [-2.9, 1.89, 20.74], [-0.35, 5.68, 21.12], [-2.76, 0.01, 21.24], [-2.76, 3.78, 21.24], [-5.13, 1.89, 21.34], [-2.62, 5.68, 21.72], [-1.03, 3.59, 22.1], [-1.03, 0.19, 22.1], [-3.87, 3.43, 22.87], [-3.87, 0.36, 22.87], [-5.24, 5.68, 23.48], [-2.66, 1.89, 24.21], [-5.65, 0.0, 23.75], [-5.65, 3.78, 23.75], [-2.95, 5.68, 23.91], [-0.31, 1.89, 24.11], [-1.86, 3.96, 24.8], [-1.86, 7.4, 24.8], [-9.22, 3.61, 7.21], [-9.23, 0.18, 7.22], [-10.94, 5.68, 7.63], [-8.13, 1.9, 7.99], [-10.89, 7.55, 8.12], [-10.89, 3.82, 8.12], [-8.63, 5.69, 8.02], [-5.84, 1.9, 8.3], [-7.15, 4.18, 9.07], [-7.15, 7.19, 9.07], [-9.98, 4.14, 9.78], [-9.98, 7.22, 9.78], [-8.52, 1.89, 10.13], [-5.9, 5.68, 10.56], [-8.28, 7.57, 10.68], [-8.28, 3.8, 10.68], [-10.71, 1.89, 10.79], [-8.08, 5.68, 11.24], [-6.65, 3.35, 11.73], [-6.65, 0.44, 11.73], [-9.4, 3.4, 12.27], [-9.4, 0.39, 12.27], [-10.89, 5.68, 12.79], [-7.94, 1.89, 13.23], [0.0, 0.0, 13.32], [0.0, 3.79, 13.32], [-8.64, 5.68, 13.4], [-5.69, 1.89, 13.84], [-7.19, 4.18, 14.36], [-7.19, 7.19, 14.36], [-9.95, 4.18, 14.91], [-9.95, 7.19, 14.91], [-8.46, 1.89, 15.43], [-5.88, 5.68, 15.87], [-8.29, 0.0, 15.96], [-8.29, 3.79, 15.96], [-10.71, 1.89, 16.05], [-8.13, 5.68, 16.49], [-6.63, 3.4, 17.01], [-6.63, 0.39, 17.01], [-9.4, 3.4, 17.55], [-9.4, 0.39, 17.55], [-10.89, 5.68, 18.07], [-7.94, 1.89, 18.51], [0.0, 0.0, 18.6], [0.0, 3.79, 18.6], [-8.64, 5.68, 18.69], [-5.69, 1.89, 19.13], [-7.19, 4.19, 19.64], [-7.19, 7.18, 19.64], [-9.92, 4.2, 20.19], [-9.92, 7.17, 20.19], [-8.51, 1.89, 20.76], [-5.87, 5.68, 21.11], [-8.32, 0.0, 21.25], [-8.32, 3.79, 21.25], [-10.73, 1.89, 21.4], [-8.1, 5.68, 21.79], [-6.63, 3.42, 22.16], [-6.63, 0.37, 22.16], [-9.43, 3.44, 22.95], [-9.43, 0.35, 22.95], [-10.8, 5.68, 23.68], [-7.88, 1.89, 23.87], [-0.22, 0.01, 23.8], [-0.22, 3.77, 23.8], [-8.46, 5.68, 23.98], [-5.55, 1.89, 24.22], [-7.22, 3.98, 24.76], [-7.22, 7.39, 24.76], [-9.89, 3.79, 48.8], [-8.05, 1.89, 47.4], [-9.89, 1.89, 46.07], [-8.05, 3.79, 46.08], [-9.89, 3.79, 44.76], [-8.04, 1.89, 43.4], [-9.89, 3.78, 40.62], [-8.05, 1.89, 39.25], [-9.89, 1.89, 37.91], [-8.04, 3.78, 37.93], [-9.89, 3.79, 36.59], [-8.04, 1.89, 35.22], [-9.89, 3.78, 32.44], [-8.02, 1.89, 31.1], [-9.88, 1.89, 29.84], [-8.0, 3.77, 29.78], [-9.91, 3.78, 28.6], [-8.15, 1.89, 27.1], [-6.2, 3.79, 48.8], [-4.36, 1.89, 47.4], [-6.2, 1.89, 46.07], [-4.36, 3.79, 46.08], [-6.21, 3.79, 44.76], [-4.36, 1.89, 43.4], [-6.2, 3.78, 40.62], [-4.36, 1.89, 39.25], [-6.21, 1.89, 37.91], [-4.36, 3.78, 37.93], [-6.2, 3.79, 36.59], [-4.36, 1.89, 35.22], [-6.2, 3.78, 32.44], [-4.37, 1.89, 31.02], [-6.2, 1.89, 29.66], [-4.38, 3.79, 29.69], [-6.23, 3.79, 28.33], [-4.27, 1.89, 27.02], [-2.52, 3.79, 48.8], [-0.68, 1.89, 47.4], [-2.52, 1.89, 46.07], [-0.68, 3.79, 46.08], [-2.52, 3.79, 44.76], [-0.67, 1.89, 43.4], [-2.52, 3.78, 40.62], [-0.68, 1.89, 39.25], [-2.52, 1.89, 37.91], [-0.67, 3.78, 37.93], [-2.52, 3.79, 36.59], [-0.67, 1.89, 35.22], [-2.52, 3.78, 32.44], [-0.7, 1.89, 31.11], [-2.53, 1.89, 29.75], [-0.71, 3.79, 29.84], [-2.48, 3.8, 28.42], [-0.62, 1.89, 27.24], [-9.89, 7.58, 48.8], [-8.05, 5.68, 47.4], [-9.89, 5.68, 46.07], [-8.05, 7.57, 46.08], [-9.89, 7.58, 44.76], [-8.04, 5.68, 43.4], [-9.89, 7.57, 40.62], [-8.05, 5.68, 39.25], [-9.89, 5.68, 37.91], [-8.04, 7.57, 37.93], [-9.89, 7.58, 36.59], [-8.04, 5.68, 35.22], [-9.89, 7.57, 32.44], [-8.02, 5.68, 31.08], [-9.89, 5.68, 29.86], [-8.0, 0.01, 29.78], [-9.91, 7.57, 28.6], [-8.17, 5.68, 27.22], [-6.2, 7.58, 48.8], [-4.36, 5.68, 47.4], [-6.2, 5.68, 46.07], [-4.36, 7.57, 46.08], [-6.21, 7.58, 44.76], [-4.36, 5.68, 43.4], [-6.2, 7.57, 40.62], [-4.36, 5.68, 39.25], [-6.21, 5.68, 37.91], [-4.36, 7.57, 37.93], [-6.2, 7.58, 36.59], [-4.36, 5.68, 35.22], [-6.2, 7.57, 32.44], [-4.37, 5.68, 31.04], [-6.19, 5.68, 29.67], [-4.38, 7.56, 29.69], [-6.23, 7.57, 28.33], [-4.35, 5.68, 26.91], [-2.52, 7.58, 48.8], [-0.68, 5.68, 47.4], [-2.52, 5.68, 46.07], [-0.68, 7.57, 46.08], [-2.52, 7.58, 44.76], [-0.67, 5.68, 43.4], [-2.52, 7.57, 40.62], [-0.68, 5.68, 39.25], [-2.52, 5.68, 37.91], [-0.67, 7.57, 37.93], [-2.52, 7.58, 36.59], [-0.67, 5.68, 35.22], [-2.52, 7.57, 32.44], [-0.69, 5.68, 31.11], [-2.54, 5.68, 29.74], [-0.71, 7.57, 29.84], [-2.48, 7.56, 28.42], [-0.59, 5.68, 27.21]], "largest_force_eV_per_A": 0.015}, "run_times": ["structure search with the learned potential PET-MAD and D3 (248 atoms): 423 s on 16 vCPUs (Intel Xeon).", "r²SCAN+rVV10 potentials and edges of a bulk crystal in our DFT code (20 atoms): 6 s on 16 vCPUs (AMD EPYC).", "HSE06 band edges of a bulk crystal in our DFT code (20 atoms): 21 s on 60 vCPUs (AMD EPYC).", "r²SCAN+rVV10 potentials and edges of a bulk crystal in our DFT code (6 atoms): 5 s on 16 vCPUs (AMD EPYC).", "HSE06 band edges of a bulk crystal in our DFT code (6 atoms): 5 s on 16 vCPUs (AMD EPYC).", "r²SCAN+rVV10 relaxation of a slab in our DFT code, 2 runs (140 to 248 atoms): 295 to 3,943 s each on 16 vCPUs (AMD EPYC, Intel Xeon).", "r²SCAN+rVV10 single point of a slab in our DFT code, 2 runs (140 to 248 atoms): 158 to 1,241 s each on 16 vCPUs (AMD EPYC).", "r²SCAN+rVV10 relaxation of a slab in our DFT code (108 atoms): 31 s on 16 vCPUs (Intel Xeon).", "r²SCAN+rVV10 single point of a slab in our DFT code (108 atoms): 66 s on 16 vCPUs (Intel Xeon)."]}